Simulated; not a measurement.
{"step": "CH3CH* → CH3C* + H*", "face": "HfSi(210)", "method": "r²SCAN+rVV10 single points in two plane-wave PAW programs, our DFT code and VASP 6.6.1 (at 600 eV, mostly on its GW or hard potentials, with real-space projectors and from a rough start in RPBE), on a saddle and the minima on its two sides, as rev-vdW-DF2 made them from a learned potential's path. They share the slab of 48 atoms, the k-mesh and the smearing. Both values are without spin, so that they can be compared. rev-vdW-DF2 found no moment at the saddle, though r²SCAN may have a lower, magnetic state. The minima needn't be the lowest states of the reactants and products, and a star marks what is adsorbed. This tests the programs, and says nothing of the functional's own error.", "bonded": {"before": "C to 2 Hf and 1 Si; H to 1 Hf (×2); C to 1 Hf", "top": "C to 2 Hf and 1 Si; H to 1 Hf (×2); C to 1 Hf", "after": "C to 2 Hf and 1 Si; H to 2 Hf; C to 1 Hf; H to 1 Hf"}, "top_above_the_minimum_before_it_eV": {"our DFT code": 1.153, "VASP": 1.157, "difference": "0.004 eV, 0.3% of their mean size"}, "top_above_the_minimum_after_it_eV": {"our DFT code": 0.784, "VASP": 0.787, "difference": "0.003 eV, 0.4% of their mean size"}, "run_times": ["r²SCAN+rVV10 single point on a slab in our DFT code, with a search for lower electronic states, 3 runs (54 atoms): 133 to 250 s each on 16 vCPUs (Intel Xeon)."]}